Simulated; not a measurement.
{"material": "Pnnm FeSe₂(101) on F-43m AlAs(110)", "family": "junctions of semiconductors and insulators", "design": {"substrate": "AlAs", "film": "FeSe2", "fit": 1}, "method": "One abrupt interface between two stoichiometric slabs in vacuum, at 0 K, with the film strained to the substrate. Indices are on the axes of each space group's standard setting. Each crystal was relaxed beforehand in r²SCAN+rVV10 in VASP. The learned potential PET-MAD ranked its faces and endings, and with D3 chose the arrangement, and but for magnetic metals and some other magnets set the film's thinning and inner displacements and each slab's far face, which DFT holds as they are. r²SCAN+rVV10 in our DFT code (PAW, 480 eV, dipole correction) relaxed up to 6 Å on each side of the interface, and the same atoms of each slab alone, for up to three pairs of endings. The values are those of the pair with the highest work of separation less the cost of its two cuts, which is the potential's less what the bare slabs gain in DFT. Band edges are those of the unstrained bulk crystals in HSE06, plus any spin–orbit shift, lined up by the atoms' potentials in each slab's middle, and followed to the interface along any field there. The spin–orbit shifts of AlAs and FeSe₂ are from r²SCAN in VASP.", "check_against_measurements": {"summary": "The valence offsets were compared with published measurements on 103 pairs, whatever face was measured, and the conduction offsets on 40, many of them derived from measured gaps. They were 0.91 and 0.93 eV off (root mean square). Half of the valence offsets were within 0.38 eV, but 19 missed by over 1 eV, and the worst by 3.9 eV. Sorted afterwards, those with a face that is said to be made neutral by a partly filled plane, or with a warning of a field, did no better than predicting no change, and those with a gap of over 6 eV were about 1.2 eV off. The work and the dipole are unchecked. About a fifth of the library was added after this comparison: most of its magnets, ordered alloys and semimetals, every crystal of over 24 atoms, and those with Pr, Nd or a noble gas.", "properties": {"valence offset": {"bar": "missed, with a mean error in a change of 0.92 eV, against a bar of 0.35 and 1.76 for predicting no change", "least_change_taken_as_resolved": "0.95 eV"}, "conduction offset": {"bar": "missed, with a mean error in a change of 0.70 eV, against a bar of 0.35 and 1.42 for predicting no change", "least_change_taken_as_resolved": "0.95 eV"}}}, "known_limit": "Our DFT code often warns that a k-mesh, which is shifted off Γ, lacks the crystal's symmetry. For 107 bulk crystals with that warning, the HSE06 gaps were within 0.1 eV of VASP's. Its effect on the slabs is untested.", "warnings": ["Nothing tests how far the two crystals would react in time, or whether this interface could be grown. Other faces, endings or oxygen contents can give very different values."], "caution": "Some of these results are doubtful; see the notes after them.", "substrate": {"formula": "AlAs", "space_group": "F-43m", "lattice_lengths_A": [5.667, 5.667, 5.667], "face": "(110)", "cells_in_the_ending": 1, "outer_planes_before_relaxing": "AlAs, AlAs at 2.0 Å", "on_the_relaxed_bare_face": "each element's outermost atom lies at a depth of 0.0 Å for As and 0.7 Å for Al", "hse06_gap_eV": 1.98, "r2scan_rvv10_gap_without_spin_orbit_coupling_eV": 1.76, "spin_orbit_coupling_included": true, "bare_ionisation_energy_eV": 5.74, "bare_electron_affinity_eV": 3.76}, "film": {"formula": "FeSe2", "space_group": "Pnnm", "lattice_lengths_A": [4.77, 5.745, 3.572], "face": "(101)", "cells_in_the_ending": 1, "outer_planes_before_relaxing": "Se₂, Fe₂ at 0.6 Å, Se₂ at 1.2 Å, Se₂ at 2.9 Å", "on_the_relaxed_bare_face": "each element's outermost atom lies at a depth of 0.0 Å for Se and 0.7 Å for Fe", "note": "The lattice lengths are the unstrained crystal's, and the bare levels the strained film's.", "hse06_gap_eV": 1.55, "r2scan_rvv10_gap_without_spin_orbit_coupling_eV": 0.79, "spin_orbit_coupling_included": true, "bare_ionisation_energy_eV": 5.47, "bare_electron_affinity_eV": 3.92}, "fit": "2 cells of FeSe₂(101) on 3 of AlAs(110), with [010] along [001], in 68.1 Å² and 150 atoms; the film is strained by +0.9% and −1.4% in the plane and +0.2% along its normal", "values": {"valence_offset_eV": 0.25, "conduction_offset_eV": -0.17, "work_of_separation_J_per_m2": 0.8, "shortest_distance_across_A": 2.44, "interface_dipole_eV": -0.02, "alignment": "straddling (type I), with the lower conduction edge in FeSe₂ and the higher valence edge in FeSe₂"}, "standard_errors": {}, "definitions": {"valence_offset_eV": "The film's valence edge less the substrate's.", "conduction_offset_eV": "The film's conduction edge less the substrate's.", "work_of_separation_J_per_m2": "The energy to part the interface into two relaxed slabs, with the film still strained.", "shortest_distance_across_A": "The shortest distance between an atom of the substrate and one of the film.", "interface_dipole_eV": "How far joining raises the film's levels against the substrate's, from where a common vacuum level puts them."}, "search": ["the learned potential PET-MAD, with D3's dispersion, relaxed 32 placings, and has a work of separation of 0.80 J/m² for this one", "AlAs ends, before relaxing and in one cell of its face, in AlAs, AlAs at 2.0 Å", "FeSe₂ ends, before relaxing and in one cell of its face, in Se₂, Fe₂ at 0.6 Å, Se₂ at 1.2 Å, Se₂ at 2.9 Å"], "other_endings": [], "bonding": "shortest distance across 2.44 Å (Fe–Al, the film's atom first); contacts within 1.17 times their covalent radii and 0.7 Å of both atoms' shortest: Fe–Al 1.5 per nm² at 2.44 Å, Se–Al 2.9 per nm² at 2.44–2.59 Å, Fe–As 2.9 per nm² at 2.50–2.66 Å, Se–As 1.5 per nm² at 2.55 Å", "structure": {"cell_A": [[0.0, 5.667, 0.0], [-12.022, 0.0, 0.0], [0.0, 0.0, 53.76]], "symbols": "Al As Al As Al As Al As Al As Al As Al As Al As Al As Al As Al As Al As Al As Al As Al As Al As Al As Al As Al As Al As Al As Al As Al As Al As Al As Al As Al As Se Se Fe Fe Se Se Se Se Fe Fe Se Se Se Se Fe Fe Se Se Se Se Fe Fe Se Se Se Se Fe Fe Se Se Se Se Fe Fe Se Se Se Se Fe Fe Se Se Se Se Fe Fe Se Se Se Se Fe Fe Se Se Se Se Fe Fe Se Se Se Se Fe Fe Se Se Se Se Fe Fe Se Se Se Se Fe Fe Se Se Se Se Fe Fe Se Se Se Se Fe Fe Se Se Se Se Fe Fe Se Se", "substrate_atoms": 54, "positions_from_the_learned_potential_A": [[-8.02, 5.24, 7.95], [-6.01, 4.08, 7.27], [-6.01, 2.85, 9.39], [-8.02, 1.43, 9.5], [-8.01, 5.65, 11.5], [-6.01, 4.22, 11.46], [-6.01, 2.83, 13.49], [-8.01, 1.42, 13.49], [-8.01, 0.0, 15.49], [-6.01, 4.25, 15.49], [-6.01, 2.83, 17.49], [-8.01, 1.42, 17.49], [-8.05, 5.66, 19.46], [-6.01, 4.3, 19.44], [-5.99, 2.9, 21.41], [-7.99, 1.51, 21.39], [-8.09, 0.06, 23.3], [-5.94, 4.44, 23.35], [-4.01, 5.24, 7.95], [-2.01, 4.08, 7.27], [-2.0, 2.85, 9.39], [-4.01, 1.43, 9.5], [-4.01, 5.65, 11.5], [-2.0, 4.22, 11.46], [-2.0, 2.83, 13.49], [-4.01, 1.42, 13.49], [-4.01, 0.0, 15.49], [-2.0, 4.25, 15.49], [-2.0, 2.83, 17.49], [-4.01, 1.42, 17.49], [-3.98, 5.65, 19.46], [-1.98, 4.24, 19.51], [-1.99, 2.77, 21.49], [-4.03, 1.45, 21.41], [-3.78, 0.08, 23.38], [-2.14, 4.06, 23.52], [-0.0, 5.24, 7.95], [-10.02, 4.08, 7.27], [-10.02, 2.85, 9.39], [-0.0, 1.43, 9.5], [-12.02, 5.65, 11.5], [-10.02, 4.22, 11.46], [-10.02, 2.83, 13.49], [0.0, 1.42, 13.49], [0.0, 0.0, 15.49], [-10.02, 4.25, 15.49], [-10.02, 2.83, 17.49], [-12.02, 1.42, 17.49], [-12.01, 0.03, 19.54], [-10.04, 4.23, 19.53], [-10.07, 2.8, 21.55], [-0.01, 1.32, 21.64], [-0.05, 5.47, 23.7], [-9.9, 4.22, 23.52], [-7.27, 5.59, 46.49], [-4.26, 4.24, 46.49], [-6.4, 3.58, 45.77], [-9.4, 0.59, 45.76], [-5.61, 1.42, 45.39], [-8.61, 2.75, 45.38], [-9.32, 5.59, 43.64], [-6.32, 4.25, 43.64], [-8.47, 3.5, 43.08], [-5.46, 0.67, 43.08], [-7.64, 1.41, 42.46], [-4.64, 2.76, 42.46], [-5.44, 5.6, 40.83], [-8.44, 4.24, 40.83], [-4.62, 3.5, 40.21], [-7.62, 0.67, 40.22], [-3.79, 1.41, 39.6], [-6.8, 2.77, 39.6], [-7.6, 5.6, 37.96], [-4.59, 4.24, 37.96], [-6.78, 3.5, 37.35], [-3.77, 0.67, 37.35], [-5.95, 1.41, 36.74], [-8.96, 2.77, 36.74], [-3.75, 5.6, 35.1], [-6.75, 4.24, 35.1], [-8.93, 3.5, 34.49], [-5.92, 0.67, 34.49], [-8.11, 1.41, 33.88], [-5.11, 2.77, 33.87], [-5.9, 5.6, 32.24], [-8.91, 4.24, 32.23], [-5.08, 3.5, 31.62], [-8.08, 0.67, 31.62], [-4.26, 1.41, 31.01], [-7.26, 2.77, 31.01], [-8.07, 5.61, 29.37], [-5.06, 4.25, 29.36], [-7.23, 3.53, 28.74], [-4.22, 0.68, 28.75], [-6.38, 1.44, 28.15], [-3.4, 2.78, 28.13], [-4.16, 5.58, 26.48], [-7.24, 4.3, 26.51], [-9.46, 3.48, 25.87], [-6.38, 0.74, 25.96], [-8.51, 1.43, 25.3], [-5.44, 2.8, 25.24], [-1.26, 5.59, 46.49], [-10.27, 4.24, 46.49], [-0.39, 3.58, 45.77], [-3.39, 0.59, 45.76], [-11.62, 1.42, 45.39], [-2.6, 2.75, 45.38], [-3.31, 5.59, 43.64], [-0.3, 4.25, 43.64], [-2.46, 3.5, 43.08], [-11.48, 0.67, 43.08], [-1.63, 1.41, 42.46], [-10.65, 2.76, 42.46], [-11.45, 5.6, 40.83], [-2.43, 4.24, 40.83], [-10.63, 3.5, 40.21], [-1.61, 0.67, 40.22], [-9.8, 1.41, 39.6], [-0.79, 2.77, 39.6], [-1.59, 5.6, 37.96], [-10.6, 4.24, 37.96], [-0.76, 3.5, 37.35], [-9.78, 0.67, 37.35], [-11.96, 1.41, 36.74], [-2.95, 2.77, 36.74], [-9.76, 5.6, 35.1], [-0.74, 4.24, 35.1], [-2.92, 3.5, 34.49], [-11.94, 0.67, 34.49], [-2.1, 1.41, 33.88], [-11.12, 2.77, 33.87], [-11.92, 5.6, 32.24], [-2.9, 4.24, 32.23], [-11.09, 3.5, 31.62], [-2.07, 0.67, 31.62], [-10.27, 1.41, 31.01], [-1.25, 2.77, 31.01], [-2.05, 5.6, 29.39], [-11.06, 4.24, 29.37], [-1.23, 3.5, 28.79], [-10.24, 0.66, 28.75], [-0.42, 1.41, 28.2], [-9.42, 2.77, 28.14], [-10.25, 5.57, 26.5], [-1.16, 4.22, 26.56], [-3.26, 3.46, 25.83], [-0.37, 0.65, 25.98], [-2.52, 1.36, 25.26], [-11.6, 2.67, 25.38]], "relaxed_positions_A": [[-8.02, 5.24, 7.95], [-6.01, 4.08, 7.27], [-6.01, 2.85, 9.39], [-8.02, 1.43, 9.5], [-8.01, 5.65, 11.5], [-6.01, 4.22, 11.46], [-6.01, 2.83, 13.49], [-8.01, 1.42, 13.49], [-8.01, 0.0, 15.49], [-6.01, 4.25, 15.49], [-6.01, 2.83, 17.49], [-8.01, 1.42, 17.49], [-8.04, 5.67, 19.49], [-6.01, 4.3, 19.45], [-5.99, 2.93, 21.45], [-7.97, 1.52, 21.42], [-8.1, 0.08, 23.34], [-5.93, 4.49, 23.43], [-4.01, 5.24, 7.95], [-2.01, 4.08, 7.27], [-2.0, 2.85, 9.39], [-4.01, 1.43, 9.5], [-4.01, 5.65, 11.5], [-2.0, 4.22, 11.46], [-2.0, 2.83, 13.49], [-4.01, 1.42, 13.49], [-4.01, 0.0, 15.49], [-2.0, 4.25, 15.49], [-2.0, 2.83, 17.49], [-4.01, 1.42, 17.49], [-3.99, 5.65, 19.47], [-1.98, 4.24, 19.51], [-1.99, 2.78, 21.49], [-4.04, 1.46, 21.42], [-3.76, 0.08, 23.39], [-2.13, 4.04, 23.53], [-0.0, 5.24, 7.95], [-10.02, 4.08, 7.27], [-10.02, 2.85, 9.39], [-0.0, 1.43, 9.5], [-12.02, 5.65, 11.5], [-10.02, 4.22, 11.46], [-10.02, 2.83, 13.49], [0.0, 1.42, 13.49], [0.0, 0.0, 15.49], [-10.02, 4.25, 15.49], [-10.02, 2.83, 17.49], [-12.02, 1.42, 17.49], [-12.01, 0.02, 19.54], [-10.03, 4.23, 19.53], [-10.06, 2.81, 21.57], [-0.01, 1.32, 21.63], [-0.07, 5.49, 23.71], [-9.91, 4.23, 23.54], [-7.28, 5.57, 46.5], [-4.27, 4.22, 46.5], [-6.41, 3.56, 45.78], [-9.42, 0.57, 45.77], [-5.62, 1.4, 45.4], [-8.63, 2.73, 45.39], [-9.33, 5.57, 43.65], [-6.33, 4.23, 43.65], [-8.49, 3.48, 43.09], [-5.48, 0.65, 43.09], [-7.66, 1.39, 42.47], [-4.65, 2.74, 42.47], [-5.45, 5.58, 40.84], [-8.46, 4.22, 40.83], [-4.63, 3.49, 40.22], [-7.63, 0.65, 40.23], [-3.8, 1.39, 39.61], [-6.81, 2.75, 39.61], [-7.61, 5.58, 37.97], [-4.61, 4.22, 37.97], [-6.79, 3.49, 37.36], [-3.78, 0.65, 37.36], [-5.96, 1.39, 36.75], [-8.97, 2.75, 36.75], [-3.76, 5.58, 35.11], [-6.76, 4.22, 35.11], [-8.95, 3.49, 34.5], [-5.94, 0.65, 34.5], [-8.12, 1.39, 33.89], [-5.12, 2.75, 33.88], [-5.92, 5.58, 32.24], [-8.92, 4.22, 32.24], [-5.1, 3.49, 31.63], [-8.1, 0.65, 31.63], [-4.27, 1.39, 31.02], [-7.28, 2.75, 31.02], [-8.08, 5.59, 29.38], [-5.07, 4.23, 29.37], [-7.26, 3.5, 28.75], [-4.25, 0.66, 28.76], [-6.4, 1.42, 28.13], [-3.4, 2.75, 28.14], [-4.17, 5.56, 26.5], [-7.25, 4.28, 26.54], [-9.46, 3.47, 25.88], [-6.38, 0.69, 25.94], [-8.51, 1.43, 25.33], [-5.42, 2.77, 25.24], [-1.27, 5.57, 46.5], [-10.28, 4.22, 46.5], [-0.4, 3.56, 45.78], [-3.4, 0.57, 45.77], [-11.63, 1.4, 45.4], [-2.61, 2.73, 45.39], [-3.32, 5.57, 43.65], [-0.32, 4.23, 43.65], [-2.48, 3.48, 43.09], [-11.49, 0.65, 43.09], [-1.65, 1.39, 42.47], [-10.66, 2.74, 42.47], [-11.46, 5.58, 40.84], [-2.45, 4.22, 40.83], [-10.64, 3.49, 40.22], [-1.62, 0.65, 40.23], [-9.81, 1.39, 39.61], [-0.8, 2.75, 39.61], [-1.6, 5.58, 37.97], [-10.62, 4.22, 37.97], [-0.78, 3.49, 37.36], [-9.79, 0.65, 37.36], [-11.97, 1.39, 36.75], [-2.96, 2.75, 36.75], [-9.77, 5.58, 35.11], [-0.75, 4.22, 35.11], [-2.94, 3.49, 34.5], [-11.95, 0.65, 34.5], [-2.11, 1.39, 33.89], [-11.13, 2.75, 33.88], [-11.93, 5.58, 32.24], [-2.91, 4.22, 32.24], [-11.11, 3.49, 31.63], [-2.09, 0.65, 31.63], [-10.28, 1.39, 31.02], [-1.27, 2.75, 31.02], [-2.06, 5.58, 29.4], [-11.08, 4.22, 29.39], [-1.24, 3.49, 28.8], [-10.25, 0.65, 28.78], [-0.43, 1.39, 28.2], [-9.43, 2.74, 28.15], [-10.27, 5.54, 26.54], [-1.15, 4.2, 26.57], [-3.27, 3.45, 25.86], [-0.36, 0.63, 25.99], [-2.52, 1.35, 25.27], [-11.61, 2.63, 25.34]], "largest_force_eV_per_A": 0.055}, "notes_on_the_results": {"warnings": ["The joined cell has next to no gap in r²SCAN, so the offsets depend on how the states there are filled.", "The comparison with measurements had no search of the whole zone, and took every spin–orbit shift from r²SCAN, so it doesn't test how the edges of FeSe₂ are found here."]}, "run_times": ["structure search with the learned potential PET-MAD and D3 (150 atoms): 191 s on 16 vCPUs (AMD EPYC).", "r²SCAN+rVV10 potentials and edges of a bulk crystal in our DFT code, 2 runs (2 to 6 atoms): 4 to 6 s each on 16 vCPUs (AMD EPYC).", "HSE06 band edges of a bulk crystal in our DFT code, 2 runs (2 to 6 atoms): 6 to 12 s each on 16 vCPUs (AMD EPYC).", "r²SCAN+rVV10 relaxation of a slab in our DFT code, 3 runs (54 to 150 atoms): 23 to 946 s each on 16 vCPUs (AMD EPYC).", "r²SCAN+rVV10 single point of a slab in our DFT code, 3 runs (54 to 150 atoms): 24 to 300 s each on 16 vCPUs (AMD EPYC).", "HSE06 band edges of AlAs, at listed points and over the zone, in our DFT code (2 atoms): 8 s on 16 vCPUs (AMD EPYC).", "HSE06 band edges of FeSe₂, at listed points and over the zone, in our DFT code (6 atoms): 11 s on 16 vCPUs (AMD EPYC)."]}